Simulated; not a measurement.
{"title": "Ordered monolayers of R–SiMe₂(NMe₂) (R = octyl) on 4H-SiC(0001), with one OH on each top Si atom", "method": "Plane-wave PAW DFT in VASP 6.6.1, at 0 K with no vibrations. rev-vdW-DF2 relaxed the structures, and r²SCAN+rVV10, optB88-vdW and BEEF-vdW are single points on those. The three vdW-DFs use VASP's recommended PAW datasets at 500 eV, and r²SCAN+rVV10 harder ones at 600 eV. The single points have real-space projectors, a dipole correction and on a metal a finer mesh of k-points than the relaxations. Smearing is Gaussian, of 0.15 eV on a metal and otherwise 0.03, and energies are extrapolated to none. At each density, rigid molecules with extended chains were packed from random starts, the learned potential PET-MAD-S with D3 relaxed and varied the best of those, and DFT relaxed the lowest few. The free molecule is the lowest of up to four conformers, with its chain extended.", "known_errors": "This kind of calculation missed our marks against measured monolayers, each of which was compared at its measured density, or else at the one with the lowest energy per molecule. For 33 layers the change of work function was off by 0.5 to 0.6 eV (69 to 87%, by the functional), mostly too negative, which is about as poor as guessing one value. Only 8 of those were measured from a clean face, and there rev-vdW-DF2 was off by 0.4 eV (56%). The tilts of 22 were off by 23° (109%), mostly too large. The thicknesses of 13 were off by 18%, and the densities of 18 by 19%, both mostly too small. The energies are unchecked. A second, harder search of 55 random layers found a packing over 0.1 eV lower for 3 of them, by up to 0.3 eV (16%). It moved their changes of work function, which depend strongly on the packing, by about 0.14 eV (12%) on average, and by up to 1.6 eV. Finer k-points moved 16 layers' energies by at most 0.02 eV (0.3% on average). The layer is a perfect crystal with at most three molecules in its cell, on a flat face. So small a cell can space the heads unevenly, which overstates a layer's crowding. A real layer has disordered chains, domains and pinholes, and may rebuild the face, as thiolates do on Cu, Ag and Au by binding adatoms. The search started from the stated form of the head, with acidic protons free to move, so another form may be lower. No barrier to forming the layer, or to its falling apart, was calculated. The energies leave out the entropy that a gas loses on binding, and any solvent, so they don't by themselves say which density forms. ", "face": {"name": "4H-SiC(0001), with one OH on each top Si atom", "made": "The slab was cut from the bulk crystal, with 4 bilayers and an H-capped back. The lowest bilayer and its H are held. The best arrangements from annealing with the learned potential PET-MAD-S were at most 0.01 eV lower in DFT. It keeps the lattice constants of r²SCAN+rVV10, and was relaxed again in each layer's own cell.", "reference": "In some cells the clean face takes another form, which in rev-vdW-DF2 lowers its energy by 0.17 eV per nm², and changes its work function by +0.25 eV. The energies and changes of work function all count from that form, whose gain per area and vacuum level are from runs in one such cell.", "caveat": "The full, ordered layer is an idealised ending. It ends on a hexagonally stacked bilayer, which is one of this polytype's two sorts of terrace."}, "molecule": {"formula": "C₁₂H₂₉NSi", "smiles": "CN(C)[Si](C)(C)CCCCCCCC", "R": "octyl"}, "equation": "O–H* + R–SiMe₂(NMe₂) → O–SiMe₂R* + HNMe₂", "notation": "* marks what is on the face, and a negative energy is downhill from the clean face and the gas. A tilt is from the face's normal, and the thickness runs from the clean face's highest atom to each molecule's highest, both other than H, and is averaged over the cell's molecules. The change of work function is that of the vacuum level over the face, against that under the slab. It leaves out band bending.", "layers": [{"molecules_per_nm²": 3.05, "area_per_molecule_Å²": 32.8, "molecules_in_the_cell": 1, "k_points": "3×3", "energy_of_the_equation_per_molecule_eV": {"rev-vdW-DF2": -0.6, "r²SCAN+rVV10": -0.69, "optB88-vdW": -0.99, "BEEF-vdW": -0.33}, "energy_per_area_in_rev-vdW-DF2_eV_per_nm²": -1.8, "change_of_work_function_eV": {"rev-vdW-DF2": -0.33, "r²SCAN+rVV10": -0.3, "optB88-vdW": -0.33, "BEEF-vdW": -0.3}, "tilt_of_each_tail_degrees": [45], "thickness_Å": 9.2, "gauche_bonds_within_the_cell's_tails": 0, "each_molecule's_bonds_to_the_face_Å": ["Si–O 1.68"], "packings_relaxed_with_the_potential": 80, "DFT's_other_packings_above_it_eV_per_molecule": [0.01, 0.01]}, {"molecules_per_nm²": 2.44, "area_per_molecule_Å²": 40.9, "molecules_in_the_cell": 1, "k_points": "2×3", "energy_of_the_equation_per_molecule_eV": {"rev-vdW-DF2": -0.48, "r²SCAN+rVV10": -0.59, "optB88-vdW": -0.85, "BEEF-vdW": -0.21}, "energy_per_area_in_rev-vdW-DF2_eV_per_nm²": -1.2, "change_of_work_function_eV": {"rev-vdW-DF2": -0.44, "r²SCAN+rVV10": -0.42, "optB88-vdW": -0.44, "BEEF-vdW": -0.43}, "tilt_of_each_tail_degrees": [54], "thickness_Å": 8.2, "gauche_bonds_within_the_cell's_tails": 0, "each_molecule's_bonds_to_the_face_Å": ["Si–O 1.68"], "packings_relaxed_with_the_potential": 80, "DFT's_other_packings_above_it_eV_per_molecule": [0.04, 0.05]}, {"molecules_per_nm²": 2.04, "area_per_molecule_Å²": 49.1, "molecules_in_the_cell": 1, "k_points": "2×3", "energy_of_the_equation_per_molecule_eV": {"rev-vdW-DF2": -0.73, "r²SCAN+rVV10": -0.81, "optB88-vdW": -1.11, "BEEF-vdW": -0.56}, "energy_per_area_in_rev-vdW-DF2_eV_per_nm²": -1.5, "change_of_work_function_eV": {"rev-vdW-DF2": -0.2, "r²SCAN+rVV10": -0.18, "optB88-vdW": -0.2, "BEEF-vdW": -0.19}, "tilt_of_each_tail_degrees": [62], "thickness_Å": 7.0, "gauche_bonds_within_the_cell's_tails": 0, "each_molecule's_bonds_to_the_face_Å": ["Si–O 1.68"], "packings_relaxed_with_the_potential": 80, "DFT's_other_packings_above_it_eV_per_molecule": [0.04, 0.26]}], "between_the_densities": {"molecules_per_nm²_with_the_lowest_energy_per_molecule": {"rev-vdW-DF2": 2.04, "r²SCAN+rVV10": 2.04, "optB88-vdW": 2.04, "BEEF-vdW": 2.04}, "one_density_is_within_0.05_eV_of_the_lowest_in_every_method": true, "energy_of_each_added_molecule_eV": {"from 2.04 to 2.44 per nm²": {"rev-vdW-DF2": 0.8, "r²SCAN+rVV10": 0.5, "optB88-vdW": 0.4, "BEEF-vdW": 1.5}, "from 2.44 to 3.05 per nm²": {"rev-vdW-DF2": -1.1, "r²SCAN+rVV10": -1.1, "optB88-vdW": -1.5, "BEEF-vdW": -0.8}}, "note": "An added molecule's energy is a small difference between two layers, which magnifies their errors several times."}, "structure_of_one_layer": {"molecules_per_nm²": 3.05, "cell_Å": [[-5.326, 3.075, 0.0], [0.0, -6.15, 0.0], [0.0, 0.0, 48.0]], "atoms_Å": ["C -2.66 1.54 2.10 held", "H -2.66 1.54 1.00 held", "Si -1.78 -3.08 2.73 held", "C -1.78 -3.07 4.62", "Si -2.66 1.54 5.26", "C -2.66 1.54 7.15", "Si -0.89 -4.62 7.79", "C -0.89 -4.64 9.68", "Si -2.66 -4.61 10.28", "O -2.64 -4.56 11.95", "H -2.51 0.68 12.32", "C 0.00 -0.00 2.10 held", "H 0.00 0.00 1.00 held", "Si -4.44 -1.54 2.73 held", "C -4.44 -1.54 4.63", "Si 0.00 -0.00 5.26", "C -5.32 3.07 7.15", "Si -3.56 -3.07 7.80", "C -3.55 -3.06 9.72", "Si -5.32 -3.08 10.39", "O -5.33 -3.07 12.04", "C -2.66 -1.54 2.10 held", "H -2.66 -1.54 1.00 held", "Si -1.78 0.00 2.73 held", "C -1.78 0.00 4.63", "Si -2.66 -1.54 5.26", "C -2.66 -1.54 7.16", "Si -0.88 -1.53 7.80", "C -0.87 -1.54 9.71", "Si -2.65 -1.51 10.28", "O -2.58 -1.38 11.94", "H -3.48 -1.37 12.34", "C 0.00 -3.08 2.10 held", "H 0.00 -3.07 1.00 held", "Si -4.44 1.54 2.73 held", "C -4.44 1.54 4.62", "Si -0.00 -3.07 5.26", "C -5.33 -0.00 7.15", "Si -3.55 0.01 7.77", "C -3.55 0.01 9.66", "Si -5.32 -0.02 10.27", "O -5.24 -0.14 11.93", "H -0.77 -3.50 12.31", "Si 0.06 -0.12 13.72", "C 1.56 0.79 14.38", "C 0.14 -1.85 14.43", "C -1.40 0.68 14.61", "C -1.08 0.99 16.09", "C -2.29 1.50 16.88", "C -1.90 2.41 18.05", "C -3.08 3.19 18.64", "C -2.67 4.23 19.67", "C -3.82 5.12 20.14", "C -3.40 6.19 21.14", "H 2.51 0.42 13.97", "H 1.49 1.87 14.22", "H 1.58 0.65 15.47", "H -0.77 -2.43 14.22", "H 1.01 -2.40 14.06", "H 0.23 -1.74 15.52", "H -2.26 -0.01 14.57", "H -1.74 1.62 14.13", "H -0.64 0.11 16.60", "H -0.30 1.77 16.11", "H -2.91 0.65 17.23", "H -2.93 2.08 16.20", "H -1.40 1.82 18.85", "H -1.15 3.14 17.69", "H -3.61 3.70 17.81", "H -3.82 2.49 19.08", "H -2.21 3.73 20.55", "H -1.87 4.88 19.24", "H -4.28 5.61 19.25", "H -4.62 4.49 20.58", "H -4.25 6.83 21.43", "H -2.99 5.74 22.06", "H -2.62 6.84 20.72"]}, "run_times": ["rev-vdW-DF2 relaxation of a molecule in VASP, with the learned potential PET-MAD-S choosing the steps, 4 runs (43 atoms): 405 to 724 s each on 32 vCPUs (AMD EPYC).", "single points of a molecule in VASP, in rev-vdW-DF2, optB88-vdW, BEEF-vdW (43 atoms): 552 s on 32 vCPUs (AMD EPYC).", "single points of a molecule in VASP, in r²SCAN+rVV10 (43 atoms): 571 s on 32 vCPUs (AMD EPYC).", "rev-vdW-DF2 relaxation of a molecule in VASP, with the learned potential PET-MAD-S choosing the steps (10 atoms): 458 s on 8 vCPUs (AMD EPYC).", "single points of a molecule in VASP, in rev-vdW-DF2, optB88-vdW, BEEF-vdW (10 atoms): 708 s on 8 vCPUs (AMD EPYC).", "single points of a molecule in VASP, in r²SCAN+rVV10 (10 atoms): 599 s on 8 vCPUs (AMD EPYC).", "search over packings with the learned potential PET-MAD-S and D3, 3 runs (77 to 99 atoms): 557 to 648 s each on 16 vCPUs (AMD EPYC, Intel Xeon).", "rev-vdW-DF2 relaxation in VASP, with the learned potential PET-MAD-S choosing the steps, 14 runs (55 to 99 atoms): 171 to 595 s each on 32 vCPUs (AMD EPYC, Intel Xeon).", "rev-vdW-DF2 relaxation in VASP, with the learned potential PET-MAD-S choosing the steps, 2 runs (44 atoms): 324 to 869 s each on 16 vCPUs (AMD EPYC, Intel Xeon).", "single points in VASP, in rev-vdW-DF2, optB88-vdW, BEEF-vdW, 5 runs (55 to 99 atoms): 302 to 629 s each on 32 vCPUs (AMD EPYC).", "single points in VASP, in r²SCAN+rVV10, 6 runs (44 to 99 atoms): 271 to 1,228 s each on 32 vCPUs (AMD EPYC, Intel Xeon).", "single points in VASP, in rev-vdW-DF2, with spin, 3 runs (77 to 99 atoms): 301 to 390 s each on 32 vCPUs (AMD EPYC, Intel Xeon).", "single points in VASP, in rev-vdW-DF2, optB88-vdW, BEEF-vdW (44 atoms): 367 s on 16 vCPUs (Intel Xeon)."]}